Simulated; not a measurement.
{"property": "local vibrational modes of a defect", "host": "α-Al₂O₃", "formula": "Al2O3", "defect": "N on a site of O", "symbol": "N_O", "charge": "0", "space_group_of_the_host": "R-3c", "series": ["Local modes of an atom on a site of O in α-Al₂O₃", "Local modes of N_O in α-Al₂O₃, by charge", "Local modes of N_O(0) across hosts"], "method": "Every value is calculated by DFT, and not measured, in the plane-wave PAW program VASP 6.6.1, and is in the meta-GGA r²SCAN unless it's under another method's name. The cell has 80 sites, on the lattice of r²SCAN in our DFT code, with one mean-value k-point, a cutoff of 500 eV and the PAW files Al, N_GW_new and O_GW_new. Each run began with a rough one in PBEsol. The form and spin that it starts from were the lowest at this charge in HSE06, in a search of many sites, shapes and spins in our DFT code, on an earlier build, in which this charge is stable for some Fermi levels. That leaves out states whose carrier spreads into the host's bands. Such a search misses a lower form in about 4% of cases. r²SCAN relaxed that start, and moved the light atom (N#1) by ±0.02 Å along three axes. The other force constants began as the perfect supercell's in r²SCAN, with guessed springs for new bonds. Those that a local mode needs were then calculated, by further moves along it, until at least 95% of it lay along calculated moves. That analysis is by our own code. To compare methods, the screened hybrid HSE06 and the GGAs PBEsol and RPBE were each set to relax the defect in that cell, and to move one light atom there along its stiffest axis. All keep that one lattice. Each method's own would change its values. There is no dispersion term, spin–orbit coupling, temperature or zero-point expansion of the lattice.", "lab_check": "For modes of heavier atoms, r²SCAN passed a check against 45 measured lines in semiconductors, with none in an oxide. It found no mode for one. Its harmonic values of the rest were 2.0% off on average and 9% at worst, and its changes between defects in one host were 8% off, with the right sign in 269 of the 270 that were over 3%. HSE06 was about 2% off, and PBEsol and RPBE 3 to 4% too low. Over both H and heavier atoms, 45 isotope shifts were 4.6% off. Most of the measured lines were read in abstracts, reviews and tables, and no mode in a gap of the host's bands was among them.", "known_error": "In 95 defects in oxides, nitrides and other crystals with wide gaps, a cell of about twice this size changed local modes by 0.5% on average and 2.6% at most, but for one that relaxed otherwise. A 2×2×2 k-mesh changed those of about 120 defects by 0.2% on average and 3% at most. Harder PAW files at 950 eV changed 115 defects' modes by 0.5% on average and 7% at most. Moving every atom changed three defects' by at most 0.2%. A mode near a band's edge can count as local in one cell and not in another, and one can be missed if it's weakly localised, above all in a gap, or if it lies mostly on a displaced neighbour. Under 1,000 cm⁻¹ HSE06's values, which come from its forces, are now and then rough. ", "definitions": "A local mode here lies outside the perfect crystal's phonon bands (over 1% above their top, or in a gap and 2.5% clear of them), and has at least 30% of its kinetic energy on the light atoms and their neighbours. The defect's other atoms may have modes of their own, which are given apart, and only where they were calculated and lie over 2% above the bands. The point group is that of the atoms within about 3 Å of the defect, to 0.05 Å. Modes that it makes degenerate are given as one, at their mean, since the cell's shape and its k-points can split them, and can lower the point group too. Wavenumbers are harmonic unless they're called anharmonic, and are for each element's commonest isotope. Whether a mode shows in infrared absorption or Raman scattering isn't calculated. A light atom's force constants and own wavenumbers are with every other atom held, along its three principal axes, and aren't lines of a spectrum. Its quartiles are those of the wavenumbers among which its kinetic energy along that axis is shared once all atoms move. Inside the host's bands these are rough, since they rest mostly on the perfect crystal's force constants, and are no sharp lines. A small v is a vacancy.", "structure_in_r²SCAN": {"shape": "One N lies on a 4-fold site of O, with 4 Al at 1.89 to 2.01 Å.", "point_group": "C2", "atoms_Å": {"N#1": "0.000 0.000 0.000", "Al#2": "-0.750 -1.493 -0.880", "Al#3": "1.668 -0.097 0.882", "Al#4": "-0.807 1.287 -1.319", "Al#5": "-0.712 1.344 1.321"}, "largest_force_left_eV/Å": 0.003}, "electrons_in_r²SCAN": {"net_spin_μB": 1, "moments_in_the_atoms'_spheres_μB": {"N#1": 0.59}, "least_gap_within_one_spin_at_the_k_point_eV": 2.0, "energies_of_other_net_spins_above_it_unrelaxed_eV": {"3 μB": 7.81}}, "top_of_the_host's_phonon_bands_in_r²SCAN": "877 cm⁻¹, from the force constants of a perfect cell of 190 sites. Those lack the long-range field of the longest longitudinal optical waves, which may lie higher, or in a gap. Without that field a gap among the optical bands can also close, and a mode in it then isn't listed.", "local_modes": "In r²SCAN none was found about N#1, whose motion is shared among the host's own modes, or only weakly localised.", "light_atoms_in_r²SCAN": [{"atom": "N#1", "neighbours_Å": {"Al#2": 1.889, "Al#3": 1.889, "Al#4": 2.012, "Al#5": 2.014}, "principal_axes": [{"axis": "-0.71 -0.42 -0.56", "force_constant_eV/Å²": 25.2, "own_wavenumber_cm⁻¹": 700, "quartiles_cm⁻¹": [650, 780, 790]}, {"axis": "0.50 -0.86 0.00", "force_constant_eV/Å²": 19.0, "own_wavenumber_cm⁻¹": 607, "quartiles_cm⁻¹": [500, 630, 680]}, {"axis": "-0.49 -0.28 0.83", "force_constant_eV/Å²": 10.7, "own_wavenumber_cm⁻¹": 455, "quartiles_cm⁻¹": [380, 430, 480]}]}], "own_wavenumber_of_N#1_along_its_stiffest_axis": {"by_method_cm⁻¹": {"r²SCAN": 700, "HSE06": 694, "PBEsol": 690, "RPBE": 702}, "methods'_range_as_%_of_their_mean": 1.7}, "bonds_by_method_Å": {"mean from N#1 to Al#2 and Al#3": {"r²SCAN": 1.889, "HSE06": 1.89, "PBEsol": 1.884, "RPBE": 1.882}}, "host_crystal": {"primitive_cell_Å": ["-4.7596 0.0000 0.0000", "2.3798 -4.1219 0.0000", "-2.3798 1.3740 4.3321"], "supercell_matrices": {"80 sites": [[-2, -2, 0], [-2, 0, 0], [0, 0, -2]]}}, "run_times": ["r²SCAN relaxation, force constants and local modes, in VASP, in the small cell (80 atoms): 862 s on 16 vCPUs (Intel Xeon).", "HSE06 relaxation and displacements, in VASP, in the small cell (80 atoms): 1,113 s on 32 vCPUs (AMD EPYC).", "PBEsol relaxation and displacements, in VASP, in the small cell (80 atoms): 276 s on 16 vCPUs (AMD EPYC).", "RPBE relaxation and displacements, in VASP, in the small cell (80 atoms): 225 s on 16 vCPUs (AMD EPYC).", "r²SCAN single point at another spin, in VASP, in the small cell (80 atoms): 103 s on 16 vCPUs (AMD EPYC)."]}